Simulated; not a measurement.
{"material": "Fd-3m C(100) on Pnma CaZrO₃(010)", "family": "junctions of semiconductors and insulators", "design": {"substrate": "CaZrO3", "film": "C", "fit": 1}, "method": "One abrupt interface between two stoichiometric slabs in vacuum, at 0 K, with the film strained to the substrate. Indices are on the axes of each space group's standard setting. Each crystal was relaxed beforehand in r²SCAN+rVV10 in VASP. The learned potential PET-MAD ranked its faces and endings, and with D3 chose the arrangement, and but for magnetic metals and some other magnets set the film's thinning and inner displacements and each slab's far face, which DFT holds as they are. r²SCAN+rVV10 in our DFT code (PAW, 480 eV, dipole correction) relaxed up to 6 Å on each side of the interface, and the same atoms of each slab alone, for up to three pairs of endings. The values are those of the pair with the highest work of separation less the cost of its two cuts, which is the potential's less what the bare slabs gain in DFT. A bare slab of diamond, Si, Ge or SiC is then run again, as a single point, from parallel and opposed spins on its atoms that lack a fourth neighbour. If that lowers it by over 0.02 J/m², the joined cell is run from the same start. The bare slab is also started with 2 µB on any atom that has only two neighbours, and relaxed from that. A cell that spin lowers by over 0.005 J/m², and leaves with a force of over 0.3 eV/Å, is relaxed again with it, and each cell's lowest state counts. That is done for the first pair of endings, and for any other that trails it by less than the first's bare slabs gain plus 0.15 J/m², and their ranking then counts each joined cell's gain too. Band edges are those of the unstrained bulk crystals in HSE06, plus any spin–orbit shift, lined up by the atoms' potentials in each slab's middle, and followed to the interface along any field there. The spin–orbit shifts of CaZrO₃ are from r²SCAN in VASP.", "check_against_measurements": {"summary": "The valence offsets were compared with published measurements on 103 pairs, whatever face was measured, and the conduction offsets on 40, many of them derived from measured gaps. They were 0.91 and 0.93 eV off (root mean square). Half of the valence offsets were within 0.38 eV, but 19 missed by over 1 eV, and the worst by 3.9 eV. Sorted afterwards, those with a face that is said to be made neutral by a partly filled plane, or with a warning of a field, did no better than predicting no change, and those with a gap of over 6 eV were about 1.2 eV off. The work and the dipole are unchecked. About a fifth of the library was added after this comparison: most of its magnets, ordered alloys and semimetals, every crystal of over 24 atoms, and those with Pr, Nd or a noble gas.", "properties": {"valence offset": {"bar": "missed, with a mean error in a change of 0.92 eV, against a bar of 0.35 and 1.76 for predicting no change", "least_change_taken_as_resolved": "0.95 eV"}, "conduction offset": {"bar": "missed, with a mean error in a change of 0.70 eV, against a bar of 0.35 and 1.42 for predicting no change", "least_change_taken_as_resolved": "0.95 eV"}}}, "known_limit": "Our DFT code often warns that a k-mesh, which is shifted off Γ, lacks the crystal's symmetry. For 107 bulk crystals with that warning, the HSE06 gaps were within 0.1 eV of VASP's. Its effect on the slabs is untested.", "warnings": ["Nothing tests how far the two crystals would react in time, or whether this interface could be grown. Other faces, endings or oxygen contents can give very different values."], "caution": "Some of these results are doubtful; see the notes after them.", "substrate": {"formula": "CaZrO3", "space_group": "Pnma", "lattice_lengths_A": [5.766, 7.999, 5.572], "face": "(010)", "cells_in_the_ending": 1, "outer_planes_before_relaxing": "O₂, Zr₂ at 0.5 Å, O₂ at 0.9 Å, Ca₂O₂ at 2.5 Å", "on_the_relaxed_bare_face": "each element's outermost atom lies at a depth of 0.0 Å for O, 0.4 Å for Zr and 2.2 Å for Ca", "hse06_gap_eV": 5.63, "r2scan_rvv10_gap_without_spin_orbit_coupling_eV": 4.57, "spin_orbit_coupling_included": true, "bare_ionisation_energy_eV": 7.04, "bare_electron_affinity_eV": 1.41}, "film": {"formula": "C", "space_group": "Fd-3m", "lattice_lengths_A": [3.559, 3.559, 3.559], "face": "(100)", "cells_in_the_ending": 1, "outer_planes_before_relaxing": "C, C at 0.9 Å, C at 1.8 Å, C at 2.7 Å", "note": "The lattice lengths are the unstrained crystal's, and the bare levels the strained film's.", "hse06_gap_eV": 5.3, "r2scan_rvv10_gap_without_spin_orbit_coupling_eV": 4.34, "spin_orbit_coupling_included": false, "bare_ionisation_energy_eV": 6.53, "bare_electron_affinity_eV": 1.23}, "fit": "5 cells of C(100) on 1 of CaZrO₃(010), with [031] along [001], in 32.1 Å² and 140 atoms; the film is strained by +2.5% and −1.0% in the plane and −0.1% along its normal", "values": {"valence_offset_eV": 2.39, "conduction_offset_eV": 2.06, "work_of_separation_J_per_m2": null, "shortest_distance_across_A": 1.29, "interface_dipole_eV": 1.89, "alignment": "staggered (type II), with the lower conduction edge in CaZrO₃ and the higher valence edge in C"}, "standard_errors": {}, "definitions": {"valence_offset_eV": "The film's valence edge less the substrate's.", "conduction_offset_eV": "The film's conduction edge less the substrate's.", "work_of_separation_J_per_m2": "The energy to part the interface into two relaxed slabs, with the film still strained.", "shortest_distance_across_A": "The shortest distance between an atom of the substrate and one of the film.", "interface_dipole_eV": "How far joining raises the film's levels against the substrate's, from where a common vacuum level puts them."}, "search": ["CaZrO₃ ends, before relaxing and in one cell of its face, in O₂, Zr₂ at 0.5 Å, O₂ at 0.9 Å, Ca₂O₂ at 2.5 Å", "C ends, before relaxing and in one cell of its face, in C, C at 0.9 Å, C at 1.8 Å, C at 2.7 Å", "the far face of C, away from the interface, is capped with hydrogen, which the count of atoms includes"], "other_endings": [], "bonding": "shortest distance across 1.29 Å (C–O, the film's atom first); contacts within 1.17 times their covalent radii and 0.7 Å of both atoms' shortest: C–O 6.2 per nm² at 1.29–1.44 Å, C–Zr 12.5 per nm² at 2.23–2.77 Å", "structure": {"cell_A": [[5.572, 0.0, 0.0], [0.0, 5.766, 0.0], [0.0, 0.0, 48.0]], "symbols": "Ca Ca O O O O Zr Zr O O Ca Ca O O O O Zr Zr O O Ca Ca O O O O Zr Zr O O Ca Ca O O O O Zr Zr O O Ca Ca O O O O Zr Zr O O C C C C C C C C C C C C C C C C H H C C C C C C C C C C C C C C C C H H C C C C C C C C C C C C C C C C H H C C C C C C C C C C C C C C C C H H C C C C C C C C C C C C C C C C H H", "substrate_atoms": 50, "positions_from_the_learned_potential_A": [[2.93, 0.35, 7.14], [5.43, 3.23, 7.14], [3.32, 2.58, 6.96], [5.04, 5.46, 6.96], [1.05, 1.76, 8.48], [1.74, 4.64, 8.48], [0.02, 0.01, 8.9], [2.77, 2.89, 8.9], [4.54, 3.95, 9.32], [3.82, 1.06, 9.32], [2.84, 5.46, 10.94], [5.51, 2.58, 10.94], [2.19, 3.13, 10.94], [0.6, 0.25, 10.94], [3.88, 1.15, 12.47], [4.48, 4.03, 12.47], [2.79, 2.88, 12.92], [0.0, 0.0, 12.92], [1.69, 4.61, 13.38], [1.1, 1.73, 13.38], [2.71, 0.3, 14.92], [0.08, 3.18, 14.92], [3.38, 2.64, 14.92], [4.97, 5.53, 14.92], [1.1, 1.73, 16.47], [1.69, 4.61, 16.47], [0.0, 0.0, 16.92], [2.79, 2.88, 16.92], [4.48, 4.03, 17.38], [3.88, 1.15, 17.38], [2.86, 5.46, 18.92], [5.5, 2.58, 18.92], [2.19, 3.12, 18.92], [0.6, 0.24, 18.92], [3.87, 1.14, 20.45], [4.49, 4.02, 20.51], [2.78, 2.87, 20.89], [5.56, 0.03, 20.94], [1.69, 4.62, 21.33], [1.08, 1.76, 21.29], [2.72, 0.27, 22.88], [0.03, 3.26, 22.77], [3.47, 2.55, 22.91], [4.94, 5.55, 22.96], [1.16, 1.64, 24.08], [1.52, 4.5, 24.19], [0.08, 0.23, 25.04], [2.55, 2.96, 24.73], [4.47, 3.88, 25.47], [3.54, 0.67, 25.51], [2.37, 5.72, 40.02], [1.68, 1.04, 39.19], [0.57, 0.47, 38.29], [1.13, 5.08, 37.41], [2.24, 5.66, 36.52], [1.68, 1.04, 35.64], [0.57, 0.47, 34.75], [1.13, 5.08, 33.86], [2.24, 5.66, 32.97], [1.68, 1.04, 32.08], [0.57, 0.47, 31.19], [1.12, 5.08, 30.31], [2.25, 5.64, 29.45], [1.69, 1.04, 28.63], [0.65, 0.52, 27.66], [1.44, 5.29, 26.81], [3.29, 0.36, 40.27], [2.01, 5.58, 41.04], [3.48, 3.42, 40.02], [2.79, 4.5, 39.19], [1.68, 3.93, 38.29], [2.24, 2.77, 37.41], [3.35, 3.35, 36.52], [2.8, 4.5, 35.64], [1.68, 3.93, 34.75], [2.24, 2.77, 33.86], [3.35, 3.35, 32.97], [2.8, 4.5, 32.08], [1.68, 3.93, 31.19], [2.24, 2.78, 30.31], [3.36, 3.33, 29.4], [2.81, 4.44, 28.54], [1.67, 3.94, 27.62], [1.88, 2.56, 26.84], [4.41, 3.82, 40.27], [3.12, 3.27, 41.04], [0.14, 4.57, 40.02], [5.02, 5.65, 39.19], [3.91, 5.08, 38.29], [4.47, 3.93, 37.41], [0.01, 4.5, 36.52], [5.03, 5.66, 35.64], [3.91, 5.08, 34.75], [4.47, 3.93, 33.86], [0.01, 4.5, 32.97], [5.03, 5.66, 32.08], [3.91, 5.08, 31.19], [4.47, 3.93, 30.3], [5.57, 4.53, 29.41], [5.03, 5.69, 28.47], [3.87, 5.05, 27.57], [4.47, 3.91, 26.78], [1.07, 4.97, 40.27], [5.35, 4.43, 41.04], [1.25, 2.26, 40.02], [0.56, 3.35, 39.19], [5.02, 2.77, 38.29], [0.01, 1.62, 37.41], [1.13, 2.2, 36.52], [0.57, 3.35, 35.64], [5.03, 2.77, 34.75], [0.01, 1.62, 33.86], [1.13, 2.2, 32.97], [0.57, 3.35, 32.08], [5.03, 2.77, 31.19], [0.0, 1.63, 30.3], [1.12, 2.22, 29.44], [0.55, 3.42, 28.55], [5.07, 2.78, 27.57], [0.41, 1.81, 26.8], [2.18, 2.66, 40.27], [0.89, 2.12, 41.04], [4.6, 1.11, 40.02], [3.91, 2.19, 39.19], [2.79, 1.62, 38.29], [3.35, 0.47, 37.41], [4.47, 1.04, 36.52], [3.91, 2.2, 35.64], [2.8, 1.62, 34.75], [3.35, 0.47, 33.86], [4.47, 1.04, 32.97], [3.91, 2.2, 32.08], [2.8, 1.62, 31.19], [3.36, 0.46, 30.3], [4.47, 1.04, 29.38], [3.91, 2.17, 28.47], [2.71, 1.57, 27.65], [2.97, 0.28, 26.76], [5.52, 1.51, 40.27], [4.24, 0.97, 41.04]], "relaxed_positions_A": [[2.93, 0.35, 7.14], [5.43, 3.23, 7.14], [3.32, 2.58, 6.96], [5.04, 5.46, 6.96], [1.05, 1.76, 8.48], [1.74, 4.64, 8.48], [0.02, 0.01, 8.9], [2.77, 2.89, 8.9], [4.54, 3.95, 9.32], [3.82, 1.06, 9.32], [2.84, 5.46, 10.94], [5.51, 2.58, 10.94], [2.19, 3.13, 10.94], [0.6, 0.25, 10.94], [3.88, 1.15, 12.47], [4.48, 4.03, 12.47], [2.79, 2.88, 12.92], [0.0, 0.0, 12.92], [1.69, 4.61, 13.38], [1.1, 1.73, 13.38], [2.71, 0.3, 14.92], [0.08, 3.18, 14.92], [3.38, 2.64, 14.92], [4.97, 5.53, 14.92], [1.1, 1.73, 16.47], [1.69, 4.61, 16.47], [0.0, 0.0, 16.92], [2.79, 2.88, 16.92], [4.48, 4.03, 17.38], [3.88, 1.15, 17.38], [2.86, 5.46, 18.92], [5.5, 2.58, 18.92], [2.19, 3.12, 18.92], [0.6, 0.24, 18.92], [3.87, 1.14, 20.44], [4.48, 4.03, 20.5], [2.78, 2.87, 20.9], [5.56, 0.03, 20.94], [1.68, 4.62, 21.32], [1.07, 1.77, 21.27], [2.71, 0.23, 22.88], [0.03, 3.26, 22.75], [3.46, 2.58, 22.93], [4.93, 5.55, 22.96], [1.16, 1.59, 24.01], [1.48, 4.47, 24.21], [0.08, 0.25, 25.03], [2.5, 2.9, 24.75], [4.44, 3.94, 25.52], [3.54, 0.74, 25.51], [2.42, 5.79, 40.06], [1.72, 1.11, 39.23], [0.61, 0.53, 38.33], [1.17, 5.15, 37.45], [2.29, 5.72, 36.56], [1.73, 1.11, 35.67], [0.61, 0.53, 34.78], [1.17, 5.15, 33.89], [2.29, 5.72, 33.01], [1.73, 1.11, 32.12], [0.61, 0.53, 31.23], [1.17, 5.14, 30.35], [2.29, 5.71, 29.48], [1.74, 1.11, 28.67], [0.71, 0.59, 27.7], [1.48, 5.35, 26.84], [3.34, 0.43, 40.31], [2.05, 5.65, 41.08], [3.53, 3.48, 40.06], [2.84, 4.57, 39.23], [1.73, 3.99, 38.33], [2.29, 2.84, 37.45], [3.4, 3.42, 36.56], [2.84, 4.57, 35.67], [1.73, 3.99, 34.78], [2.29, 2.84, 33.89], [3.4, 3.42, 33.01], [2.84, 4.57, 32.12], [1.73, 3.99, 31.23], [2.29, 2.84, 30.34], [3.41, 3.4, 29.44], [2.85, 4.52, 28.57], [1.71, 4.0, 27.66], [1.96, 2.65, 26.9], [4.45, 3.88, 40.31], [3.17, 3.34, 41.08], [0.19, 4.64, 40.06], [5.07, 5.72, 39.23], [3.96, 5.15, 38.33], [4.51, 3.99, 37.45], [0.06, 4.57, 36.56], [5.07, 5.72, 35.67], [3.96, 5.15, 34.78], [4.51, 3.99, 33.89], [0.06, 4.57, 33.01], [5.07, 5.72, 32.12], [3.96, 5.15, 31.23], [4.51, 4.0, 30.33], [5.62, 4.59, 29.44], [5.08, 5.75, 28.51], [3.92, 5.12, 27.6], [4.49, 3.96, 26.81], [1.11, 5.04, 40.31], [5.4, 4.49, 41.08], [1.3, 2.33, 40.06], [0.61, 3.41, 39.23], [5.07, 2.84, 38.33], [0.06, 1.69, 37.45], [1.17, 2.26, 36.56], [0.61, 3.42, 35.67], [5.07, 2.84, 34.78], [0.06, 1.69, 33.89], [1.17, 2.26, 33.01], [0.61, 3.42, 32.12], [5.07, 2.84, 31.23], [0.05, 1.7, 30.33], [1.17, 2.28, 29.48], [0.59, 3.48, 28.58], [5.12, 2.85, 27.6], [0.45, 1.87, 26.8], [2.23, 2.73, 40.31], [0.94, 2.19, 41.08], [4.64, 1.18, 40.06], [3.95, 2.26, 39.23], [2.84, 1.69, 38.33], [3.4, 0.53, 37.45], [4.51, 1.11, 36.56], [3.96, 2.26, 35.67], [2.84, 1.69, 34.78], [3.4, 0.53, 33.89], [4.51, 1.11, 33.01], [3.96, 2.26, 32.12], [2.84, 1.69, 31.23], [3.41, 0.53, 30.34], [4.51, 1.11, 29.41], [3.95, 2.23, 28.51], [2.77, 1.64, 27.7], [3.01, 0.36, 26.79], [5.57, 1.58, 40.31], [4.28, 1.03, 41.08]], "largest_force_eV_per_A": 0.138}, "spins_of_the_dangling_bonds": ["from a start with 2 µB on any atom with only two neighbours, and in our DFT code's spheres, the 5 atoms with dangling bonds on C's joining face keep 0.13 to 0.65 µB, of both signs, when it's bare, and next to none in the joined cell, which started with parallel spins", "spin on the dangling bonds of its joining face lowers C's bare slab by 0.19 J/m², once it's relaxed again", "starting the dangling bonds with spin lowers the joined cell by next to nothing"], "notes_on_the_results": {"warnings": ["Alone, the slab of C has states deep in its gap, as a face that isn't fully reconstructed does. Its bare levels, the dipole and the work may therefore be far from a real surface's, and so may the line-up where the crystals hardly bond.", "The dangling bonds' spins were started only in the collinear ways that the method names, on structures that were found without them. r²SCAN often favours magnetism too much, and the real face may have none.", "The bare face of C has an atom with only two neighbours. Such an atom's two spins can lie parallel or paired at nearly the same energy, with quite different levels.", "DFT also relaxed another pair of endings, which ranked 0.72 J/m² behind before those spins were tried. That is more than the spins are likely to make up, so it wasn't run with them, and its values aren't given."], "why_null": "Values of work_of_separation_J_per_m2 that aren't known to be sound are left out."}, "run_times": ["structure search with the learned potential PET-MAD and D3 (140 atoms): 648 s on 16 vCPUs (AMD EPYC).", "r²SCAN+rVV10 potentials and edges of a bulk crystal in our DFT code, 2 runs (2 to 20 atoms): 6 to 7 s each on 16 vCPUs (AMD EPYC).", "HSE06 band edges of a bulk crystal in our DFT code (20 atoms): 22 s on 60 vCPUs (AMD EPYC).", "HSE06 band edges of a bulk crystal in our DFT code (2 atoms): 4 s on 16 vCPUs (AMD EPYC).", "r²SCAN+rVV10 relaxation of a slab in our DFT code, 5 runs (50 to 140 atoms): 37 to 1,232 s each on 16 vCPUs (AMD EPYC, Intel Xeon).", "r²SCAN+rVV10 single point of a slab in our DFT code, 5 runs (50 to 140 atoms): 28 to 78 s each on 16 vCPUs (AMD EPYC, Intel Xeon).", "r²SCAN+rVV10 single point of a slab, from further starts of its spins, in our DFT code, 6 runs (90 to 140 atoms): 43 to 307 s each on 16 vCPUs (AMD EPYC, Intel Xeon).", "r²SCAN+rVV10 relaxation of a slab, from further starts of its spins, in our DFT code, 3 runs (90 atoms): 450 to 1,013 s each on 16 vCPUs (AMD EPYC, Intel Xeon).", "HSE06 band edges of CaZrO₃, at listed points and over the zone, in our DFT code (20 atoms): 17 s on 16 vCPUs (AMD EPYC).", "HSE06 band edges of C, at listed points and over the zone, in our DFT code (2 atoms): 6 s on 16 vCPUs (AMD EPYC)."]}